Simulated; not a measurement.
{"series": "Reactions of TaCp(CO)4 in the gas: exchange at Ta–Cp", "what_changes": "the other molecule", "about": "These values are gathered from the members' own records, and the series may have further members that aren't given here. A pair of members is compared in the methods that have both. The methods disagree on it if two put it in opposite orders, each by more than any stated margin, and it's otherwise too close to tell if one is within that margin. Signs are counted likewise. A percentage is null where the mean size is within the margin. Agreement between methods doesn't show that they're right.", "quantities": [{"quantity": "the reaction's enthalpy at 298 K, in kJ/mol", "methods_and_checks": ["Single points in def2-TZVPD in PySCF, on ωB97X-D3(BJ) structures (or in a few cases ωB97X-V's) that the learned potential OrbMol-v2 proposed, with harmonic thermal terms. Each is one reaction of free molecules in the gas, which was listed by rule, and the pair may react faster in another way. Against measurements on small molecules, ωB97M-V missed three of our five marks. Its reaction enthalpies are off by 7 kJ/mol on average (8%) in 27 cases with no transition metal, which passed, and by 20 (24%) in 14 with one, which missed. Its 16 rates of abstraction are off threefold on average, which passed. Its 12 other rates are off twentyfold, and their changes between like cases by 106%, which missed. The worst are its only two of transition metals: Ti(NMe2)4 with NH3 is ten million times too slow, for no known reason, and Fe(CO)4 with H2, which changes spin, 20,000 times too fast. Its 20 activation energies are off by 7 kJ/mol (42%), which missed. In that order CCSD(T), which lacks that Ti case, is off by 6%, 16%, elevenfold, eightfold and 21%. Four more cases have no calculated rate. Nearly all the rates are of silanes and germanes, and none is of Mo, W, Ru, Rh or Ir, nor of an exchange between centres, a silylation, an addition to an oxo or a transfer of O."], "members": [{"member": "TaCp(CO)4 + Al(CH3)3 → Ta(CH3)(CO)4 + Al(CH3)2Cp (Cp is cyclopentadienyl, C5H5)", "ωB97M-V": 230.5, "PW6B95-D3(BJ)": 224.4, "PBE0-D3(BJ)": 220.7, "r²SCAN-D4": 212.6}, {"member": "TaCp(CO)4 + AlCl3 → TaCl(CO)4 + AlCpCl2 (Cp is cyclopentadienyl, C5H5)", "ωB97M-V": 146.3, "PW6B95-D3(BJ)": 138.9, "PBE0-D3(BJ)": 135.2, "r²SCAN-D4": 130.8}, {"member": "TaCp(CO)4 + AlH3 → TaH(CO)4 + AlH2Cp (Cp is cyclopentadienyl, C5H5)", "ωB97M-V": 232.9, "PW6B95-D3(BJ)": 227.5, "PBE0-D3(BJ)": 223.6, "r²SCAN-D4": 217.0}, {"member": "TaCp(CO)4 + CH3OH → Ta(CH3O)(CO)4 + CpH (Cp is cyclopentadienyl, C5H5)", "ωB97M-V": 115.7, "PW6B95-D3(BJ)": 116.4, "PBE0-D3(BJ)": 111.7, "r²SCAN-D4": 94.3}, {"member": "TaCp(CO)4 + HBr → TaBr(CO)4 + CpH (Cp is cyclopentadienyl, C5H5)", "ωB97M-V": 90.4, "PW6B95-D3(BJ)": 93.0, "PBE0-D3(BJ)": 84.7, "r²SCAN-D4": 76.3}, {"member": "TaCp(CO)4 + HCOOH → Ta(HCOO)(CO)4 + CpH (Cp is cyclopentadienyl, C5H5)", "ωB97M-V": 84.0, "PW6B95-D3(BJ)": 90.5, "PBE0-D3(BJ)": 86.9, "r²SCAN-D4": 70.3}, {"member": "TaCp(CO)4 + HCl → TaCl(CO)4 + CpH (Cp is cyclopentadienyl, C5H5)", "ωB97M-V": 95.2, "PW6B95-D3(BJ)": 98.1, "PBE0-D3(BJ)": 90.4, "r²SCAN-D4": 79.7}, {"member": "TaCp(CO)4 + HI → TaI(CO)4 + CpH (Cp is cyclopentadienyl, C5H5)", "note": "Its own record has doubts.", "ωB97M-V": 98.5, "PW6B95-D3(BJ)": 99.6, "PBE0-D3(BJ)": 90.6, "r²SCAN-D4": 84.7}, {"member": "TaCp(CO)4 + N2H4 → Ta(NH2NH)(CO)4 + CpH (Cp is cyclopentadienyl, C5H5)", "ωB97M-V": 129.5, "PW6B95-D3(BJ)": 131.2, "PBE0-D3(BJ)": 124.8, "r²SCAN-D4": 110.0}, {"member": "TaCp(CO)4 + PH3 → Ta(PH2)(CO)4 + CpH (Cp is cyclopentadienyl, C5H5)", "ωB97M-V": 229.5, "PW6B95-D3(BJ)": 233.0, "PBE0-D3(BJ)": 224.9, "r²SCAN-D4": 222.5}, {"member": "TaCp(CO)4 + SiH4 → Ta(SiH3)(CO)4 + CpH (Cp is cyclopentadienyl, C5H5)", "note": "Its own record has doubts.", "ωB97M-V": 289.4, "PW6B95-D3(BJ)": 278.4, "PBE0-D3(BJ)": 270.4, "r²SCAN-D4": 271.4}], "agreement": {"margin": 4.0, "all methods": {"on_each_member's_sign": {"agree": 11, "disagree": 0}, "on_each_pair's_order": {"agree": 47, "disagree": 0, "too_close_to_tell": 8}}, "PW6B95-D3(BJ) against ωB97M-V": {"on_each_member's_sign": {"agree": 11, "disagree": 0}, "on_each_pair's_order": {"agree": 50, "disagree": 0, "too_close_to_tell": 5}, "mean_difference": -0.991, "mean_absolute_difference_as_percent_of_the_mean_size": 2.8, "mean_absolute_difference_in_changes_between_members_as_percent_of_their_mean_size": 7.6}, "PBE0-D3(BJ) against ωB97M-V": {"on_each_member's_sign": {"agree": 11, "disagree": 0}, "on_each_pair's_order": {"agree": 48, "disagree": 0, "too_close_to_tell": 7}, "mean_difference": -7.09, "mean_absolute_difference_as_percent_of_the_mean_size": 4.8, "mean_absolute_difference_in_changes_between_members_as_percent_of_their_mean_size": 7.2}, "r²SCAN-D4 against ωB97M-V": {"on_each_member's_sign": {"agree": 11, "disagree": 0}, "on_each_pair's_order": {"agree": 50, "disagree": 0, "too_close_to_tell": 5}, "mean_difference": -15.7, "mean_absolute_difference_as_percent_of_the_mean_size": 9.9, "mean_absolute_difference_in_changes_between_members_as_percent_of_their_mean_size": 5.0}}}, {"quantity": "the enthalpy of the fastest path's highest saddle over the free reactants at 298 K, in kJ/mol", "methods_and_checks": ["Single points in def2-TZVPD in PySCF, on ωB97X-D3(BJ) structures (or in a few cases ωB97X-V's) that the learned potential OrbMol-v2 proposed, with harmonic thermal terms. Each is one reaction of free molecules in the gas, which was listed by rule, and the pair may react faster in another way. Against measurements on small molecules, ωB97M-V missed three of our five marks. Its reaction enthalpies are off by 7 kJ/mol on average (8%) in 27 cases with no transition metal, which passed, and by 20 (24%) in 14 with one, which missed. Its 16 rates of abstraction are off threefold on average, which passed. Its 12 other rates are off twentyfold, and their changes between like cases by 106%, which missed. The worst are its only two of transition metals: Ti(NMe2)4 with NH3 is ten million times too slow, for no known reason, and Fe(CO)4 with H2, which changes spin, 20,000 times too fast. Its 20 activation energies are off by 7 kJ/mol (42%), which missed. In that order CCSD(T), which lacks that Ti case, is off by 6%, 16%, elevenfold, eightfold and 21%. Four more cases have no calculated rate. Nearly all the rates are of silanes and germanes, and none is of Mo, W, Ru, Rh or Ir, nor of an exchange between centres, a silylation, an addition to an oxo or a transfer of O."], "members": [{"member": "TaCp(CO)4 + AlCl3 → TaCl(CO)4 + AlCpCl2 (Cp is cyclopentadienyl, C5H5)", "ωB97M-V": 63.6, "PW6B95-D3(BJ)": 55.8, "PBE0-D3(BJ)": 55.3, "r²SCAN-D4": 56.3}, {"member": "TaCp(CO)4 + AlH3 → TaH(CO)4 + AlH2Cp (Cp is cyclopentadienyl, C5H5)", "ωB97M-V": 68.1, "PW6B95-D3(BJ)": 53.9, "PBE0-D3(BJ)": 56.0, "r²SCAN-D4": 56.8}, {"member": "TaCp(CO)4 + CH3OH → Ta(CH3O)(CO)4 + CpH (Cp is cyclopentadienyl, C5H5)", "ωB97M-V": 121.8, "PW6B95-D3(BJ)": 120.8, "PBE0-D3(BJ)": 105.3, "r²SCAN-D4": 84.9}, {"member": "TaCp(CO)4 + HBr → TaBr(CO)4 + CpH (Cp is cyclopentadienyl, C5H5)", "ωB97M-V": 136.1, "PW6B95-D3(BJ)": 132.9, "PBE0-D3(BJ)": 128.1, "r²SCAN-D4": 123.4}, {"member": "TaCp(CO)4 + HCOOH → Ta(HCOO)(CO)4 + CpH (Cp is cyclopentadienyl, C5H5)", "ωB97M-V": 154.2, "PW6B95-D3(BJ)": 149.7, "PBE0-D3(BJ)": 134.8, "r²SCAN-D4": 113.2}, {"member": "TaCp(CO)4 + HCl → TaCl(CO)4 + CpH (Cp is cyclopentadienyl, C5H5)", "ωB97M-V": 153.5, "PW6B95-D3(BJ)": 149.6, "PBE0-D3(BJ)": 144.8, "r²SCAN-D4": 136.8}, {"member": "TaCp(CO)4 + N2H4 → Ta(NH2NH)(CO)4 + CpH (Cp is cyclopentadienyl, C5H5)", "ωB97M-V": 136.0, "PW6B95-D3(BJ)": 130.4, "PBE0-D3(BJ)": 111.1, "r²SCAN-D4": 92.3}, {"member": "TaCp(CO)4 + PH3 → Ta(PH2)(CO)4 + CpH (Cp is cyclopentadienyl, C5H5)", "ωB97M-V": 220.0, "PW6B95-D3(BJ)": 202.8, "PBE0-D3(BJ)": 177.1, "r²SCAN-D4": 171.4}], "agreement": {"margin": 4.0, "all methods": {"on_each_member's_sign": {"agree": 8, "disagree": 0}, "on_each_pair's_order": {"agree": 24, "disagree": 1, "too_close_to_tell": 3}}, "PW6B95-D3(BJ) against ωB97M-V": {"on_each_member's_sign": {"agree": 8, "disagree": 0}, "on_each_pair's_order": {"agree": 25, "disagree": 0, "too_close_to_tell": 3}, "mean_difference": -7.17, "mean_absolute_difference_as_percent_of_the_mean_size": 5.4, "mean_absolute_difference_in_changes_between_members_as_percent_of_their_mean_size": 11.2}, "PBE0-D3(BJ) against ωB97M-V": {"on_each_member's_sign": {"agree": 8, "disagree": 0}, "on_each_pair's_order": {"agree": 25, "disagree": 0, "too_close_to_tell": 3}, "mean_difference": -17.6, "mean_absolute_difference_as_percent_of_the_mean_size": 13.4, "mean_absolute_difference_in_changes_between_members_as_percent_of_their_mean_size": 22.4}, "r²SCAN-D4 against ωB97M-V": {"on_each_member's_sign": {"agree": 8, "disagree": 0}, "on_each_pair's_order": {"agree": 24, "disagree": 1, "too_close_to_tell": 3}, "mean_difference": -27.3, "mean_absolute_difference_as_percent_of_the_mean_size": 20.7, "mean_absolute_difference_in_changes_between_members_as_percent_of_their_mean_size": 34.3}}}]}